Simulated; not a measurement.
{"material": "Pbcn CaB₂O₄(001) on F-43m ZnTe(110)", "family": "junctions of semiconductors and insulators", "design": {"substrate": "ZnTe", "film": "CaB2O4", "fit": 1}, "method": "One abrupt interface between two stoichiometric slabs in vacuum, at 0 K, with the film strained to the substrate. Indices are on the axes of each space group's standard setting. Each crystal was relaxed beforehand in r²SCAN+rVV10 in VASP. The learned potential PET-MAD ranked its faces and endings, and with D3 chose the arrangement, and but for magnetic metals and some other magnets set the film's thinning and inner displacements and each slab's far face, which DFT holds as they are. r²SCAN+rVV10 in our DFT code (PAW, 480 eV, dipole correction) relaxed up to 6 Å on each side of the interface, and the same atoms of each slab alone, for up to three pairs of endings. The values are those of the pair with the highest work of separation less the cost of its two cuts, which is the potential's less what the bare slabs gain in DFT. Band edges are those of the unstrained bulk crystals in HSE06, plus any spin–orbit shift from r²SCAN in VASP, lined up by the atoms' potentials in each slab's middle, and followed to the interface along any field there.", "check_against_measurements": {"summary": "The valence offsets were compared with published measurements on 103 pairs, whatever face was measured, and the conduction offsets on 40, many of them derived from measured gaps. They were 0.91 and 0.93 eV off (root mean square). Half of the valence offsets were within 0.38 eV, but 19 missed by over 1 eV, and the worst by 3.9 eV. Sorted afterwards, those with a face that is said to be made neutral by a partly filled plane, or with a warning of a field, did no better than predicting no change, and those with a gap of over 6 eV were about 1.2 eV off. The work and the dipole are unchecked. About a fifth of the library was added after this comparison: most of its magnets, ordered alloys and semimetals, every crystal of over 24 atoms, and those with Pr, Nd or a noble gas.", "properties": {"valence offset": {"bar": "missed, with a mean error in a change of 0.92 eV, against a bar of 0.35 and 1.76 for predicting no change", "least_change_taken_as_resolved": "0.95 eV"}, "conduction offset": {"bar": "missed, with a mean error in a change of 0.70 eV, against a bar of 0.35 and 1.42 for predicting no change", "least_change_taken_as_resolved": "0.95 eV"}}}, "known_limit": "Our DFT code often warns that a k-mesh, which is shifted off Γ, lacks the crystal's symmetry. For 107 bulk crystals with that warning, the HSE06 gaps were within 0.1 eV of VASP's. Its effect on the slabs is untested.", "warnings": ["Only those faces of CaB₂O₄ that have small cells were tried, so it may have one of lower energy.", "Nothing tests how far the two crystals would react in time, or whether this interface could be grown. Other faces, endings or oxygen contents can give very different values."], "substrate": {"formula": "ZnTe", "space_group": "F-43m", "lattice_lengths_A": [6.085, 6.085, 6.085], "face": "(110)", "cells_in_the_ending": 1, "outer_planes_before_relaxing": "ZnTe, ZnTe at 2.2 Å", "on_the_relaxed_bare_face": "each element's outermost atom lies at a depth of 0.0 Å for Te and 0.7 Å for Zn", "hse06_gap_eV": 2.03, "r2scan_rvv10_gap_without_spin_orbit_coupling_eV": 1.83, "spin_orbit_coupling_included": true, "bare_ionisation_energy_eV": 5.37, "bare_electron_affinity_eV": 3.34}, "film": {"formula": "CaB2O4", "space_group": "Pbcn", "lattice_lengths_A": [11.622, 4.276, 6.104], "face": "(001)", "cells_in_the_ending": 1, "outer_planes_before_relaxing": "B₂O₂, O₂ at 0.3 Å, Ca₂ at 1.0 Å, B₂O₂ at 1.6 Å", "on_the_relaxed_bare_face": "each element's outermost atom lies at a depth of 0.0 Å for B, 0.0 Å for O and 0.7 Å for Ca", "note": "The lattice lengths are the unstrained crystal's, and the bare levels the strained film's.", "hse06_gap_eV": 7.22, "r2scan_rvv10_gap_without_spin_orbit_coupling_eV": 5.96, "spin_orbit_coupling_included": false, "bare_ionisation_energy_eV": 7.1, "bare_electron_affinity_eV": -0.12}, "fit": "1 cell of CaB₂O₄(001) on 2 of ZnTe(110), with [010] along [1-10], in 52.4 Å² and 120 atoms; the film is strained by +4.7% and +0.6% in the plane and −3.7% along its normal", "values": {"valence_offset_eV": -2.91, "conduction_offset_eV": 2.27, "work_of_separation_J_per_m2": 0.34, "shortest_distance_across_A": 2.01, "interface_dipole_eV": -1.18, "alignment": "straddling (type I), with the lower conduction edge in ZnTe and the higher valence edge in ZnTe"}, "standard_errors": {}, "definitions": {"valence_offset_eV": "The film's valence edge less the substrate's.", "conduction_offset_eV": "The film's conduction edge less the substrate's.", "work_of_separation_J_per_m2": "The energy to part the interface into two relaxed slabs, with the film still strained.", "shortest_distance_across_A": "The shortest distance between an atom of the substrate and one of the film.", "interface_dipole_eV": "How far joining raises the film's levels against the substrate's, from where a common vacuum level puts them."}, "search": ["the learned potential PET-MAD, with D3's dispersion, relaxed 32 placings, and has a work of separation of 0.38 J/m² for this one", "ZnTe ends, before relaxing and in one cell of its face, in ZnTe, ZnTe at 2.2 Å", "CaB₂O₄ ends, before relaxing and in one cell of its face, in B₂O₂, O₂ at 0.3 Å, Ca₂ at 1.0 Å, B₂O₂ at 1.6 Å"], "other_endings": [], "bonding": "shortest distance across 2.01 Å (O–Zn, the film's atom first); contacts within 1.17 times their covalent radii and 0.7 Å of both atoms' shortest: O–Zn 1.9 per nm² at 2.01 Å, Ca–Te 1.9 per nm² at 3.23 Å", "structure": {"cell_A": [[4.303, 0.0, 0.0], [0.0, 12.171, 0.0], [0.0, 0.0, 50.4]], "symbols": "Zn Te Zn Te Zn Te Zn Te Zn Te Zn Te Zn Te Zn Te Zn Te Zn Te Zn Te Zn Te Zn Te Zn Te Zn Te Zn Te Zn Te Zn Te O O B B O O Ca Ca O O B B O O O O B B O O Ca Ca O O B B O O O O B B O O Ca Ca O O B B O O O O B B O O Ca Ca O O B B O O O O B B O O Ca Ca O O B B O O O O B B O O Ca Ca O O B B O O", "substrate_atoms": 36, "positions_from_the_learned_potential_A": [[4.3, 11.7, 7.93], [2.15, 4.4, 7.2], [2.15, 3.06, 9.46], [4.3, 1.53, 9.57], [0.0, 6.07, 11.72], [2.15, 4.55, 11.67], [2.15, 3.04, 13.84], [0.0, 1.52, 13.84], [0.0, 0.0, 15.99], [2.15, 4.56, 15.99], [2.15, 3.04, 18.14], [0.0, 1.52, 18.14], [4.3, 12.11, 20.23], [2.16, 4.62, 20.26], [2.12, 3.13, 22.42], [4.29, 1.63, 22.25], [0.08, 11.82, 23.83], [2.1, 4.32, 24.7], [4.3, 5.62, 7.93], [2.15, 10.49, 7.2], [2.15, 9.14, 9.46], [4.3, 7.61, 9.57], [0.0, 12.16, 11.72], [2.15, 10.63, 11.67], [2.15, 9.13, 13.84], [0.0, 7.61, 13.84], [0.0, 6.09, 15.99], [2.15, 10.65, 15.99], [2.15, 9.13, 18.14], [0.0, 7.61, 18.14], [0.01, 6.15, 20.36], [2.15, 10.59, 20.31], [2.17, 9.04, 22.49], [0.01, 7.53, 22.62], [4.24, 5.81, 24.74], [2.23, 10.66, 24.59], [4.1, 0.23, 43.16], [1.95, 4.14, 43.16], [0.2, 1.49, 43.2], [2.35, 2.88, 43.2], [3.75, 2.67, 43.18], [1.6, 1.71, 43.19], [4.2, 5.07, 42.5], [2.05, 11.48, 42.49], [1.36, 8.76, 42.14], [3.51, 7.78, 42.14], [2.13, 7.61, 41.93], [4.28, 8.93, 41.93], [1.69, 6.4, 41.61], [3.84, 10.15, 41.61], [4.14, 4.13, 40.43], [1.99, 0.25, 40.43], [3.73, 2.87, 40.27], [1.58, 1.51, 40.27], [0.2, 1.71, 40.17], [2.35, 2.66, 40.17], [1.83, 5.27, 39.59], [3.98, 11.28, 39.59], [2.34, 7.8, 38.95], [0.19, 8.75, 38.95], [1.57, 8.95, 38.85], [3.72, 7.6, 38.85], [1.99, 10.21, 38.69], [4.13, 6.34, 38.69], [3.98, 0.25, 37.52], [1.82, 4.13, 37.53], [0.09, 1.51, 37.36], [2.24, 2.87, 37.37], [3.62, 2.66, 37.26], [1.47, 1.71, 37.26], [4.12, 5.23, 36.64], [1.98, 11.32, 36.64], [1.47, 8.75, 36.02], [3.62, 7.79, 36.02], [2.24, 7.59, 35.91], [0.09, 8.95, 35.91], [1.82, 6.34, 35.76], [3.97, 10.21, 35.75], [4.13, 4.12, 34.59], [1.99, 0.25, 34.59], [3.71, 2.87, 34.43], [1.56, 1.51, 34.43], [0.18, 1.72, 34.32], [2.32, 2.67, 34.32], [1.82, 5.23, 33.7], [3.98, 11.32, 33.7], [2.33, 7.8, 33.08], [0.18, 8.75, 33.08], [1.56, 8.95, 32.97], [3.71, 7.6, 32.97], [1.99, 10.21, 32.82], [4.13, 6.34, 32.81], [3.95, 0.27, 31.63], [1.81, 4.15, 31.62], [0.06, 1.53, 31.48], [2.22, 2.89, 31.48], [3.6, 2.69, 31.35], [1.45, 1.74, 31.41], [4.11, 5.21, 30.76], [1.95, 11.33, 30.78], [1.43, 8.68, 30.26], [3.58, 7.75, 30.16], [2.2, 7.55, 30.06], [0.06, 8.91, 30.14], [1.78, 6.3, 29.81], [3.97, 10.18, 30.03], [4.11, 4.22, 28.58], [1.97, 0.38, 28.76], [3.7, 2.95, 28.42], [1.55, 1.61, 28.49], [0.16, 1.81, 28.3], [2.31, 2.77, 28.34], [1.79, 5.26, 27.78], [3.99, 11.2, 28.01], [2.33, 7.77, 27.18], [0.17, 8.77, 27.25], [1.56, 8.94, 27.38], [3.7, 7.65, 27.0], [1.96, 10.15, 27.69], [4.18, 6.44, 26.64]], "relaxed_positions_A": [[4.3, 11.7, 7.93], [2.15, 4.4, 7.2], [2.15, 3.06, 9.46], [4.3, 1.53, 9.57], [0.0, 6.07, 11.72], [2.15, 4.55, 11.67], [2.15, 3.04, 13.84], [0.0, 1.52, 13.84], [0.0, 0.0, 15.99], [2.15, 4.56, 15.99], [2.15, 3.04, 18.14], [0.0, 1.52, 18.14], [4.29, 12.1, 20.22], [2.16, 4.64, 20.26], [2.12, 3.13, 22.4], [4.29, 1.63, 22.24], [0.09, 11.87, 23.86], [2.09, 4.26, 24.72], [4.3, 5.62, 7.93], [2.15, 10.49, 7.2], [2.15, 9.14, 9.46], [4.3, 7.61, 9.57], [0.0, 12.16, 11.72], [2.15, 10.63, 11.67], [2.15, 9.13, 13.84], [0.0, 7.61, 13.84], [0.0, 6.09, 15.99], [2.15, 10.65, 15.99], [2.15, 9.13, 18.14], [0.0, 7.61, 18.14], [0.01, 6.16, 20.37], [2.14, 10.58, 20.32], [2.17, 9.05, 22.52], [0.01, 7.52, 22.66], [4.23, 5.76, 24.75], [2.24, 10.69, 24.6], [4.1, 0.24, 43.14], [1.95, 4.15, 43.15], [0.2, 1.5, 43.18], [2.35, 2.89, 43.18], [3.74, 2.67, 43.17], [1.59, 1.72, 43.17], [4.2, 5.07, 42.49], [2.05, 11.49, 42.48], [1.36, 8.77, 42.12], [3.51, 7.79, 42.12], [2.13, 7.62, 41.92], [4.28, 8.94, 41.92], [1.69, 6.41, 41.6], [3.84, 10.15, 41.6], [4.14, 4.13, 40.42], [1.99, 0.26, 40.41], [3.73, 2.87, 40.26], [1.58, 1.52, 40.26], [0.19, 1.72, 40.16], [2.35, 2.67, 40.16], [1.83, 5.28, 39.58], [3.98, 11.29, 39.57], [2.33, 7.81, 38.94], [0.18, 8.76, 38.93], [1.57, 8.96, 38.84], [3.72, 7.61, 38.83], [1.98, 10.22, 38.68], [4.13, 6.35, 38.68], [3.97, 0.26, 37.51], [1.81, 4.13, 37.52], [0.08, 1.51, 37.35], [2.23, 2.87, 37.36], [3.62, 2.67, 37.25], [1.47, 1.71, 37.25], [4.12, 5.24, 36.63], [1.98, 11.32, 36.63], [1.47, 8.76, 36.0], [3.62, 7.8, 36.01], [2.24, 7.6, 35.9], [0.08, 8.96, 35.9], [1.81, 6.35, 35.74], [3.97, 10.22, 35.74], [4.13, 4.13, 34.57], [1.98, 0.26, 34.58], [3.71, 2.88, 34.42], [1.56, 1.52, 34.42], [0.17, 1.72, 34.31], [2.32, 2.68, 34.31], [1.82, 5.24, 33.69], [3.98, 11.33, 33.69], [2.32, 7.8, 33.07], [0.17, 8.76, 33.06], [1.56, 8.96, 32.96], [3.71, 7.6, 32.96], [1.98, 10.22, 32.8], [4.13, 6.35, 32.8], [3.94, 0.28, 31.63], [1.8, 4.16, 31.62], [0.05, 1.53, 31.48], [2.21, 2.89, 31.48], [3.59, 2.69, 31.35], [1.44, 1.74, 31.4], [4.12, 5.21, 30.75], [1.95, 11.32, 30.75], [1.43, 8.68, 30.29], [3.58, 7.75, 30.15], [2.2, 7.55, 30.07], [0.06, 8.91, 30.15], [1.78, 6.31, 29.8], [3.97, 10.18, 30.02], [4.13, 4.23, 28.59], [1.99, 0.39, 28.74], [3.71, 2.96, 28.43], [1.56, 1.62, 28.48], [0.18, 1.81, 28.31], [2.32, 2.78, 28.35], [1.79, 5.28, 27.77], [3.98, 11.18, 27.98], [2.32, 7.76, 27.15], [0.16, 8.75, 27.23], [1.55, 8.92, 27.38], [3.7, 7.63, 26.98], [1.95, 10.11, 27.76], [4.17, 6.41, 26.65]], "largest_force_eV_per_A": 0.079}, "notes_on_the_results": {"warnings": ["In the slab of CaB₂O₄, the elements' potentials have shifted from the bulk's by amounts that differ by 0.37 eV, and their mean places its edges."]}, "run_times": ["structure search with the learned potential PET-MAD and D3 (120 atoms): 458 s on 16 vCPUs (AMD EPYC).", "r²SCAN+rVV10 potentials and edges of a bulk crystal in our DFT code, 2 runs (2 to 28 atoms): 4 to 9 s each on 16 vCPUs (AMD EPYC).", "HSE06 band edges of a bulk crystal in our DFT code (2 atoms): 26 s on 16 vCPUs (Intel Xeon).", "HSE06 band edges of a bulk crystal in our DFT code (28 atoms): 10 s on 60 vCPUs (AMD EPYC).", "r²SCAN+rVV10 relaxation of a slab in our DFT code, 3 runs (36 to 120 atoms): 36 to 302 s each on 16 vCPUs (AMD EPYC).", "r²SCAN+rVV10 single point of a slab in our DFT code, 3 runs (36 to 120 atoms): 20 to 125 s each on 16 vCPUs (AMD EPYC, Intel Xeon)."]}